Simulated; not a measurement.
{"formula": "RaRu2O6", "space_group": "P-31m", "property": "altermagnetism and spin splitting", "method": {"name": "r²SCAN", "program": "dft", "known_error": "Its classing of a given order agreed with a second analysis for all 137 antiferromagnets in our tests, so it is as sure as the calculated order and structure."}, "notes": ["These values belong to the calculated collinear order, which may well not be the real one, and another order would have others.", "The values leave out spin–orbit coupling.", "The remaining notes are on the crystal's structure and ground state.", "Nearly all the compounds of Ra from which the hull is built are copies of like elements' compounds, so a missing competing phase is likelier than usual.", "The magnetic orders were compared without spin–orbit coupling, which is strong on Ru, and can change which is lowest.", "r²SCAN can choose the wrong magnetic order, or give one to a crystal that really has none."], "caution": "The crystal's structure or ground state is in some doubt; see the notes after the results.", "values": {"is_altermagnet": false, "largest_spin_moment_within_a_sphere_μB": 1.38}, "structure": {"cell": {"a": 5.262, "c": 5.813}, "sites": [["Ra", "1a", 0, 0, 0], ["Ru", "2d", "1/3", "2/3", 0.5], ["O", "6k", 0.3873, 0, 0.3176]], "relaxed_in": "r²SCAN", "starting_structure": "a guess, made by putting other elements into another crystal's structure, with its cell estimated from like compounds, by learned potentials and a fit to DFT's volumes"}, "ground_state": {"method": "r²SCAN", "program": "dft", "energy_above_hull_meV_per_atom": 0, "magnetic_order": "antiferromagnetic", "kind_of_order_is_decided_in_this_method": false}, "notes_on_the_results": {"notes": ["In the calculated order, spins are opposed in all of the Ru–Ru pairs at 3.04 Å. The real crystal's pattern can be another.", "It isn't an altermagnet, since an inversion takes one spin's atoms to the other's, which makes the two spins' bands the same at every k-point. None of the orders that were searched is one.", "The remaining notes are on the crystal's structure and ground state.", "The magnetic order is undecided, since the states that were compared may fill their orbitals differently.", "Without a U, the gap in r²SCAN of a compound with moments on an open d shell can be several times too narrow."]}}